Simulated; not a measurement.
{"series": "O replaced by 2 F, on bare tetragonal SrTiO₃(001), SrO-ended", "what_changes": "the coverage", "about": "These values are gathered from the members' own records, and the series may have further members that aren't given here. A pair of members is compared in the methods that have both. The methods disagree on it if two put it in opposite orders, each by more than any stated margin, and it's otherwise too close to tell if one is within that margin. Signs are counted likewise. A percentage is null where the mean size is within the margin. Agreement between methods doesn't show that they're right.", "quantities": [{"quantity": "the mean energy of O(surface) + 2 HF(g) → 2 F(surface) + H₂O(g), in eV", "methods_and_checks": ["r²SCAN+rVV10, on the lowest structures that a search on learned potentials and DFT's relaxations found. A mean or a change counts from the starting surface. RPBE, rev-vdW-DF2 and HSE06 are single points on the r²SCAN+rVV10 structures and lattice, and of those only rev-vdW-DF2 has dispersion. The cell keeps the untreated lattice, so a modified layer can be strained. Energies have no zero-point, thermal or spin–orbit terms, and none is a barrier. These values haven't been checked against measurements."], "members": [{"member": "0.8 per nm², or 1/4 for each (1×1) cell of the unreconstructed face (a tetragonal cell, with twice the cubic one's area)", "note": "The added atoms lie on the surface, and break none of its back bonds.", "r²SCAN+rVV10": -2.74, "RPBE": -2.59, "rev-vdW-DF2": -2.58, "HSE06": -2.63}, {"member": "2.5 per nm², or 3/4 for each (1×1) cell of the unreconstructed face (a tetragonal cell, with twice the cubic one's area)", "note": "The added atoms lie on the surface, and break none of its back bonds.", "r²SCAN+rVV10": -2.64, "RPBE": -2.46, "rev-vdW-DF2": -2.47, "HSE06": -2.51}, {"member": "5.0 per nm², or 3/2 for each (1×1) cell of the unreconstructed face (a tetragonal cell, with twice the cubic one's area)", "note": "Back bonds broken in the cell, besides those of the atoms that were exchanged: 13. Added atoms that lie beneath a neighbour: 6. Atoms other than H, N, O, S and halogens that lie over 1.2 Å from the starting places that they best match: 4 Sr (up to 2.4 Å).", "r²SCAN+rVV10": -2.67, "RPBE": -2.52, "rev-vdW-DF2": -2.51, "HSE06": -2.59}, {"member": "7.4 per nm², or 9/4 for each (1×1) cell of the unreconstructed face (a tetragonal cell, with twice the cubic one's area)", "note": "Back bonds broken in the cell, besides those of the atoms that were exchanged: 17. Added atoms that lie beneath a neighbour: 8. Atoms other than H, N, O, S and halogens that lie over 1.2 Å from the starting places that they best match: 5 Sr (up to 2.4 Å).", "r²SCAN+rVV10": -2.47, "RPBE": -2.3, "rev-vdW-DF2": -2.3, "HSE06": -2.37}, {"member": "9.9 per nm², or 3 for each (1×1) cell of the unreconstructed face (a tetragonal cell, with twice the cubic one's area)", "note": "Back bonds broken in the cell, besides those of the atoms that were exchanged: 24. Added atoms that lie beneath a neighbour: 8. Atoms other than H, N, O, S and halogens that lie over 1.2 Å from the starting places that they best match: 8 Sr (up to 3.4 Å; 8 lifted by over 1.5 Å, and at most 2.4). With so many moved, another matching of the atoms could give far fewer broken and new bonds.", "r²SCAN+rVV10": -2.31, "RPBE": -2.3, "rev-vdW-DF2": -2.17, "HSE06": -2.31}], "agreement": {"margin": 0.03, "all methods": {"on_each_member's_sign": {"agree": 5, "disagree": 0}, "on_each_pair's_order": {"agree": 8, "disagree": 0, "too_close_to_tell": 2}}, "RPBE against r²SCAN+rVV10": {"on_each_member's_sign": {"agree": 5, "disagree": 0}, "on_each_pair's_order": {"agree": 8, "disagree": 0, "too_close_to_tell": 2}, "mean_difference": 0.132, "mean_absolute_difference_as_percent_of_the_mean_size": 5.1, "mean_absolute_difference_in_changes_between_members_as_percent_of_their_mean_size": 34.0}, "rev-vdW-DF2 against r²SCAN+rVV10": {"on_each_member's_sign": {"agree": 5, "disagree": 0}, "on_each_pair's_order": {"agree": 9, "disagree": 0, "too_close_to_tell": 1}, "mean_difference": 0.16, "mean_absolute_difference_as_percent_of_the_mean_size": 6.2, "mean_absolute_difference_in_changes_between_members_as_percent_of_their_mean_size": 6.6}, "HSE06 against r²SCAN+rVV10": {"on_each_member's_sign": {"agree": 5, "disagree": 0}, "on_each_pair's_order": {"agree": 9, "disagree": 0, "too_close_to_tell": 1}, "mean_difference": 0.084, "mean_absolute_difference_as_percent_of_the_mean_size": 3.3, "mean_absolute_difference_in_changes_between_members_as_percent_of_their_mean_size": 27.4}}}, {"quantity": "the rise of the vacuum level over the slab's inside, in eV", "methods_and_checks": [{"for": ["0.8 per nm², or 1/4 for each (1×1) cell of the unreconstructed face (a tetragonal cell, with twice the cubic one's area)", "2.5 per nm², or 3/4 for each (1×1) cell of the unreconstructed face (a tetragonal cell, with twice the cubic one's area)"], "about": "r²SCAN+rVV10, on the lowest structures that a search on learned potentials and DFT's relaxations found. A mean or a change counts from the starting surface. RPBE, rev-vdW-DF2 and HSE06 are single points on the r²SCAN+rVV10 structures and lattice, and of those only rev-vdW-DF2 has dispersion. The cell keeps the untreated lattice, so a modified layer can be strained. Energies have no zero-point, thermal or spin–orbit terms, and none is a barrier. These values haven't been checked against measurements."}, {"for": ["5.0 per nm², or 3/2 for each (1×1) cell of the unreconstructed face (a tetragonal cell, with twice the cubic one's area)", "7.4 per nm², or 9/4 for each (1×1) cell of the unreconstructed face (a tetragonal cell, with twice the cubic one's area)", "9.9 per nm², or 3 for each (1×1) cell of the unreconstructed face (a tetragonal cell, with twice the cubic one's area)"], "about": "r²SCAN+rVV10, on the lowest structures that a search on learned potentials and DFT's relaxations found. A mean or a change counts from the starting surface. RPBE, rev-vdW-DF2 and HSE06 are single points on the r²SCAN+rVV10 structures and lattice, and of those only rev-vdW-DF2 has dispersion. The cell keeps the untreated lattice, so a modified layer can be strained. Energies have no zero-point, thermal or spin–orbit terms, and none is a barrier. These values haven't been checked against measurements. A rebuilt layer's shift of levels depends on the structure that its search ended in, which all the methods share. In 76 such layers a second search moved it by a mean 22% (0.24 eV) in r²SCAN+rVV10, and by up to 2 eV, with a change of sign. It moved 78 plain overlayers' shifts by a mean 4%, and seven of those by 0.05 to 0.5 eV."}], "members": [{"member": "0.8 per nm², or 1/4 for each (1×1) cell of the unreconstructed face (a tetragonal cell, with twice the cubic one's area)", "r²SCAN+rVV10": 0.63, "RPBE": 0.61, "rev-vdW-DF2": 0.59, "HSE06": 0.66}, {"member": "2.5 per nm², or 3/4 for each (1×1) cell of the unreconstructed face (a tetragonal cell, with twice the cubic one's area)", "r²SCAN+rVV10": 1.9, "RPBE": 1.84, "rev-vdW-DF2": 1.81, "HSE06": 1.98}, {"member": "5.0 per nm², or 3/2 for each (1×1) cell of the unreconstructed face (a tetragonal cell, with twice the cubic one's area)", "r²SCAN+rVV10": 2.04, "RPBE": 1.98, "rev-vdW-DF2": 1.93, "HSE06": 2.09}, {"member": "7.4 per nm², or 9/4 for each (1×1) cell of the unreconstructed face (a tetragonal cell, with twice the cubic one's area)", "r²SCAN+rVV10": 2.87, "RPBE": 2.75, "rev-vdW-DF2": 2.72, "HSE06": 2.92}, {"member": "9.9 per nm², or 3 for each (1×1) cell of the unreconstructed face (a tetragonal cell, with twice the cubic one's area)", "r²SCAN+rVV10": 1.62, "RPBE": 1.55, "rev-vdW-DF2": 1.52, "HSE06": 1.65}], "agreement": {"margin": 0.03, "all methods": {"on_each_member's_sign": {"agree": 5, "disagree": 0}, "on_each_pair's_order": {"agree": 10, "disagree": 0}}, "RPBE against r²SCAN+rVV10": {"on_each_member's_sign": {"agree": 5, "disagree": 0}, "on_each_pair's_order": {"agree": 10, "disagree": 0}, "mean_difference": -0.066, "mean_absolute_difference_as_percent_of_the_mean_size": 3.6, "mean_absolute_difference_in_changes_between_members_as_percent_of_their_mean_size": 4.3}, "rev-vdW-DF2 against r²SCAN+rVV10": {"on_each_member's_sign": {"agree": 5, "disagree": 0}, "on_each_pair's_order": {"agree": 10, "disagree": 0}, "mean_difference": -0.098, "mean_absolute_difference_as_percent_of_the_mean_size": 5.4, "mean_absolute_difference_in_changes_between_members_as_percent_of_their_mean_size": 4.9}, "HSE06 against r²SCAN+rVV10": {"on_each_member's_sign": {"agree": 5, "disagree": 0}, "on_each_pair's_order": {"agree": 10, "disagree": 0}, "mean_difference": 0.048, "mean_absolute_difference_as_percent_of_the_mean_size": 2.6, "mean_absolute_difference_in_changes_between_members_as_percent_of_their_mean_size": 2.4}}}, {"quantity": "the energy to take off SrF₂(g), in eV", "methods_and_checks": ["r²SCAN+rVV10. Each value is one local removal from the lowest structure that a search found, with ligands from within 5 Å. What stays behind was only relaxed, so a value is an upper bound, and can jump by several eV between members with the atom that was within reach and how well its hole heals. All the methods share those structures, so their agreement doesn't make such a jump a trend in etching. None has been checked against a measurement. RPBE, rev-vdW-DF2 and HSE06 are single points on the r²SCAN+rVV10 structures and lattice, and of those only rev-vdW-DF2 has dispersion. The cell keeps the untreated lattice, so a modified layer can be strained. Energies have no zero-point, thermal or spin–orbit terms, and none is a barrier."], "members": [{"member": "0.8 per nm², or 1/4 for each (1×1) cell of the unreconstructed face (a tetragonal cell, with twice the cubic one's area)", "note": "Bonds cut: 3 Sr–O, 3 Sr–F and 1 Ti–F. It had 1 of its 2 ligands, and took 1 from other atoms.", "r²SCAN+rVV10": 5.83, "RPBE": 3.98, "rev-vdW-DF2": 5.23, "HSE06": 4.91}, {"member": "2.5 per nm², or 3/4 for each (1×1) cell of the unreconstructed face (a tetragonal cell, with twice the cubic one's area)", "note": "Bonds cut: 2 Sr–O, 2 Sr–F and 1 Ti–F. It had 2 of its 2 ligands already.", "r²SCAN+rVV10": 4.15, "RPBE": 2.7, "rev-vdW-DF2": 3.72, "HSE06": 3.39}, {"member": "5.0 per nm², or 3/2 for each (1×1) cell of the unreconstructed face (a tetragonal cell, with twice the cubic one's area)", "note": "Bonds cut: 8 Sr–F. It had 2 of its 2 ligands already.", "r²SCAN+rVV10": 5.25, "RPBE": 3.48, "rev-vdW-DF2": 4.68, "HSE06": 4.4}, {"member": "7.4 per nm², or 9/4 for each (1×1) cell of the unreconstructed face (a tetragonal cell, with twice the cubic one's area)", "note": "Bonds cut: 7 Sr–F. It had 2 of its 2 ligands already.", "r²SCAN+rVV10": 4.62, "RPBE": 3.07, "rev-vdW-DF2": 4.13, "HSE06": 3.79}, {"member": "9.9 per nm², or 3 for each (1×1) cell of the unreconstructed face (a tetragonal cell, with twice the cubic one's area)", "note": "Bonds cut: 8 Sr–F. It had 2 of its 2 ligands already.", "r²SCAN+rVV10": 4.87, "RPBE": 4.83, "rev-vdW-DF2": 4.75, "HSE06": 5.02}], "agreement": {"margin": 0.03, "all methods": {"on_each_member's_sign": {"agree": 5, "disagree": 0}, "on_each_pair's_order": {"agree": 8, "disagree": 2}}, "RPBE against r²SCAN+rVV10": {"on_each_member's_sign": {"agree": 5, "disagree": 0}, "on_each_pair's_order": {"agree": 8, "disagree": 2}, "mean_difference": -1.33, "mean_absolute_difference_as_percent_of_the_mean_size": 26.9, "mean_absolute_difference_in_changes_between_members_as_percent_of_their_mean_size": 98.7}, "rev-vdW-DF2 against r²SCAN+rVV10": {"on_each_member's_sign": {"agree": 5, "disagree": 0}, "on_each_pair's_order": {"agree": 9, "disagree": 1}, "mean_difference": -0.442, "mean_absolute_difference_as_percent_of_the_mean_size": 8.9, "mean_absolute_difference_in_changes_between_members_as_percent_of_their_mean_size": 27.6}, "HSE06 against r²SCAN+rVV10": {"on_each_member's_sign": {"agree": 5, "disagree": 0}, "on_each_pair's_order": {"agree": 8, "disagree": 2}, "mean_difference": -0.642, "mean_absolute_difference_as_percent_of_the_mean_size": 14.2, "mean_absolute_difference_in_changes_between_members_as_percent_of_their_mean_size": 55.9}}}, {"quantity": "the energy to take off TiF₄(g), in eV", "methods_and_checks": ["r²SCAN+rVV10. Each value is one local removal from the lowest structure that a search found, with ligands from within 5 Å. What stays behind was only relaxed, so a value is an upper bound, and can jump by several eV between members with the atom that was within reach and how well its hole heals. All the methods share those structures, so their agreement doesn't make such a jump a trend in etching. None has been checked against a measurement. RPBE, rev-vdW-DF2 and HSE06 are single points on the r²SCAN+rVV10 structures and lattice, and of those only rev-vdW-DF2 has dispersion. The cell keeps the untreated lattice, so a modified layer can be strained. Energies have no zero-point, thermal or spin–orbit terms, and none is a barrier."], "members": [{"member": "2.5 per nm², or 3/4 for each (1×1) cell of the unreconstructed face (a tetragonal cell, with twice the cubic one's area)", "note": "Bonds cut: 5 Ti–O, 1 Ti–F and 9 Sr–F. It had 1 of its 4 ligands, and took 3 from other atoms.", "r²SCAN+rVV10": 9.04, "RPBE": 6.28, "rev-vdW-DF2": 8.11, "HSE06": 7.79}, {"member": "5.0 per nm², or 3/2 for each (1×1) cell of the unreconstructed face (a tetragonal cell, with twice the cubic one's area)", "note": "Bonds cut: 5 Ti–O, 2 Ti–F and 12 Sr–F. It had 1 of its 4 ligands, but by the net change it left 1 of those behind, and took 4 from other atoms.", "r²SCAN+rVV10": 7.55, "RPBE": 5.14, "rev-vdW-DF2": 6.75, "HSE06": 6.5}, {"member": "7.4 per nm², or 9/4 for each (1×1) cell of the unreconstructed face (a tetragonal cell, with twice the cubic one's area)", "note": "Bonds cut: 5 Ti–O, 2 Ti–F and 9 Sr–F. It had 1 of its 4 ligands, but by the net change it left 1 of those behind, and took 4 from other atoms.", "r²SCAN+rVV10": 5.62, "RPBE": 3.61, "rev-vdW-DF2": 4.92, "HSE06": 4.66}, {"member": "9.9 per nm², or 3 for each (1×1) cell of the unreconstructed face (a tetragonal cell, with twice the cubic one's area)", "note": "Bonds cut: 4 Ti–O, 9 Sr–F and 1 Ti–F. It had 2 of its 4 ligands, and took 2 from other atoms.", "r²SCAN+rVV10": 4.93, "RPBE": 5.05, "rev-vdW-DF2": 4.76, "HSE06": 5.16}], "agreement": {"margin": 0.03, "all methods": {"on_each_member's_sign": {"agree": 4, "disagree": 0}, "on_each_pair's_order": {"agree": 5, "disagree": 1}}, "RPBE against r²SCAN+rVV10": {"on_each_member's_sign": {"agree": 4, "disagree": 0}, "on_each_pair's_order": {"agree": 5, "disagree": 1}, "mean_difference": -1.76, "mean_absolute_difference_as_percent_of_the_mean_size": 26.9, "mean_absolute_difference_in_changes_between_members_as_percent_of_their_mean_size": 63.4}, "rev-vdW-DF2 against r²SCAN+rVV10": {"on_each_member's_sign": {"agree": 4, "disagree": 0}, "on_each_pair's_order": {"agree": 6, "disagree": 0}, "mean_difference": -0.65, "mean_absolute_difference_as_percent_of_the_mean_size": 9.6, "mean_absolute_difference_in_changes_between_members_as_percent_of_their_mean_size": 16.7}, "HSE06 against r²SCAN+rVV10": {"on_each_member's_sign": {"agree": 4, "disagree": 0}, "on_each_pair's_order": {"agree": 5, "disagree": 1}, "mean_difference": -0.757, "mean_absolute_difference_as_percent_of_the_mean_size": 12.9, "mean_absolute_difference_in_changes_between_members_as_percent_of_their_mean_size": 31.8}}}]}